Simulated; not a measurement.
{"property": "segregation of a dopant, solute or vacancy to a planar fault", "host": "W", "host_structure": "bcc", "fault": "top of the slip by 1/2[1 -1 1] on (1 1 0)", "guest": "Be on a site of W", "series": ["Guests on sites of W at the top of the slip by 1/2[1 -1 1] on (1 1 0) in bcc W"], "definition": "A segregation energy is that of the cell with the guest at a site, less that with it at the reference, 10.2 Å from the fault's middle. A negative one means that the fault binds the guest. The crystal has slipped by 0.50 of the vector, where its energy is highest, so a negative one lowers the barrier to slip.", "method": "r²SCAN, with plane waves and PAW, in a fixed periodic cell of 120 sites, in which the faults lie 23 Å apart and the guest 9.0 Å from its images. The learned potential PET-MAD, which knows no charge, relaxed 15 starts, with the guest or its neighbours pushed off each site. r²SCAN relaxed every atom, from each ideal site, keeping each start's symmetry, with each atomic plane's centre held sideways. The plane waves faded out smoothly about a cutoff of 330 eV, with Gaussian smearing of 0.2 eV, and energies are taken to zero width. It was relaxed on 4×3×1 k-points, and its energy is on 7×6×2 (generalised). The DFT code's search for lower electronic states ran on each final structure, on the coarser mesh, and included magnetic ones. PBEsol and RPBE repeated the main sites as single points on r²SCAN's structures, at 330 and 330 eV. The structures were scaled by 0.995 for PBEsol and 1.009 for RPBE, which brings the pure host to that functional's own volume. There is no spin–orbit coupling, and no vibration or temperature. Neighbours are listed out to 3.35 Å, or to 1.22 times the nearest one's distance if that is more.", "known_errors": "These segregation energies haven't been checked against measurements. Wider or longer cells, or denser k-meshes, moved the energies of ten substitutional solutes in nonmagnetic elemental metals by 0.005 eV (5%) on average, and at most by 0.02. Larger cells weren't tried in compounds. A search with three times the starts and no symmetry changed one of 13 cases drawn at random, none of them an interstitial, by over 0.01 eV. That was Ni in TiN, by 0.06, which can leave its site in several directions. A metal's expansion is an estimate, corrected by the finer mesh's stress and a guessed stiffness, and can differ by 0.05 Å from its relaxed structure's.", "doubts": ["Some of these results are doubtful; see the notes after them."], "segregation_energy_on_the_site_nearest_the_fault's_middle_eV": {"r2SCAN": -0.765, "PBEsol": -0.64, "RPBE": -0.645}, "agreement": "The methods agree on the sign. They span 0.125, or 18% of their mean size.", "sites": [{"height_ang": -1.22, "segregation_energy_eV": {"r2SCAN": -0.765, "PBEsol": -0.64, "RPBE": -0.645}, "r2SCAN": {"without_the_guest": {"neighbours_ang": "6 W at 2.744, 2 W at 2.796, 4 W at 3.169", "bader_charge_e": 0.0}, "neighbours_ang": "1 W at 2.626, 1 W at 2.632, 1 W at 2.702, 2 W at 2.709, 1 W at 2.718, 1 W at 2.795, 1 W at 2.802, 2 W at 3.029, 1 W at 3.112, 1 W at 3.124", "move_off_the_site_ang": 0.14, "segregation_on_the_coarser_mesh_eV": -0.8}}, {"height_ang": -3.46, "segregation_energy_eV": {"r2SCAN": -0.017, "PBEsol": 0.042, "RPBE": 0.018}, "r2SCAN": {"without_the_guest": {"neighbours_ang": "2 W at 2.738, 6 W at 2.744, 2 W at 3.164, 4 W at 3.169", "bader_charge_e": 0.0}, "neighbours_ang": "1 W at 2.702, 1 W at 2.710, 2 W at 2.743, 2 W at 2.750, 1 W at 2.754, 1 W at 2.760, 2 W at 3.095, 1 W at 3.121, 2 W at 3.130, 1 W at 3.144", "move_off_the_site_ang": 0.03, "bader_charge_e": 1.0, "segregation_on_the_coarser_mesh_eV": -0.009}}, {"height_ang": -5.69, "segregation_energy_eV": {"r2SCAN": 0.044}, "r2SCAN": {"without_the_guest": {"neighbours_ang": "2 W at 2.738, 6 W at 2.744, 4 W at 3.166, 2 W at 3.169", "bader_charge_e": 0.0}, "neighbours_ang": "1 W at 2.729, 3 W at 2.736, 2 W at 2.742, 2 W at 2.748, 2 W at 3.114, 2 W at 3.120, 1 W at 3.129, 1 W at 3.140", "move_off_the_site_ang": 0.01, "bader_charge_e": 1.04, "segregation_on_the_coarser_mesh_eV": 0.05}}, {"height_ang": -7.93, "segregation_energy_eV": {"r2SCAN": 0.027}, "r2SCAN": {"without_the_guest": {"neighbours_ang": "8 W at 2.745, 6 W at 3.169", "bader_charge_e": 0.0}, "neighbours_ang": "2 W at 2.734, 2 W at 2.740, 3 W at 2.746, 1 W at 2.749, 2 W at 3.117, 3 W at 3.123, 1 W at 3.140", "move_off_the_site_ang": 0.01, "bader_charge_e": 1.03, "segregation_on_the_coarser_mesh_eV": 0.043}}, {"height_ang": -10.18, "role": "the reference", "stands_at_eV": 0.0, "r2SCAN": {"without_the_guest": {"neighbours_ang": "8 W at 2.744, 6 W at 3.169", "bader_charge_e": 0.0}, "neighbours_ang": "2 W at 2.734, 3 W at 2.741, 3 W at 2.749, 2 W at 3.115, 3 W at 3.124, 1 W at 3.141", "move_off_the_site_ang": 0.01, "bader_charge_e": 1.04}}], "change_in_the_fault's_energy_for_each_percent_of_those_sites_mJ_per_m2": {"about": "It's an estimate for dilute guests spread at random, with no segregation. One part sums the energies on the 6 atomic planes of W nearest the fault, and is uncertain by about 3.7, from the reference alone. The other is from the clean fault's energies in the DFT code under biaxial strains of ±2%, as each per cent changes the lattice by −0.094%, taken as alike along all axes.", "r2SCAN": -35.1, "its_parts": {"from_the_sites": -33.3, "from_the_lattice": -1.8}}, "relaxation_volume_at_the_reference_from_the_cell's_pressure_r2SCAN_ang3": -4.5, "clean_fault_r2SCAN": {"energy_mJ_per_m2": 1942, "expansion_along_the_normal_ang": 0.18, "volume_for_each_site_ang3": 16.04}, "perfect_crystal_r2SCAN": {"space_group": "Im-3m (229)", "unstrained_cell_to_which_the_indices_refer": {"a_ang": 3.169, "b_ang": 3.169, "c_ang": 3.169, "alpha": 90.0, "beta": 90.0, "gamma": 90.0}, "bulk_modulus_at_fixed_shape_and_sites_GPa": 319}, "structures_r2SCAN": {"about": "The atoms are those nearest the guest, in Å from it, with z along the fault's normal.", "cell_ang": [[7.318, -5.175, 0.0], [1.83, 10.35, 0.0], [0.457, -1.294, 22.59]], "at_a_height_of_-1.22_ang": ["Be 0.000 0.000 0.000", "W 0.913 1.291 -2.096", "W -0.924 -1.298 -2.094", "W -0.911 2.540 0.141", "W 2.704 -0.019 0.152", "W 0.900 -2.551 0.139", "W -2.714 0.011 0.153", "W 1.344 -0.018 2.450", "W -1.357 0.010 2.452", "W 1.792 -1.276 -2.080", "W -1.803 1.269 -2.080", "W 1.798 2.536 0.135", "W -1.809 -2.543 0.137", "W 0.458 2.624 2.585", "W -0.469 -2.629 2.586", "W 2.280 -2.585 2.548", "W -2.287 2.578 2.554", "W -0.005 -0.003 -4.337", "W -0.005 3.876 -2.090", "W 3.660 1.285 -2.093", "W -0.006 -3.883 -2.090", "W -3.670 -1.294 -2.093", "W 3.654 -2.588 0.114", "W 4.103 0.004 2.570", "W 3.194 2.588 2.564", "W -3.204 -2.596 2.567", "W 0.451 -1.289 4.779", "W -0.460 1.281 4.780"], "at_the_reference": ["Be 0.000 0.000 0.000", "W 0.912 1.286 -2.231", "W -0.920 2.577 0.004", "W 0.912 1.285 2.240", "W -0.920 -1.302 -2.229", "W 2.742 -0.011 0.003", "W -0.919 -1.300 2.241", "W 0.913 -2.593 0.004", "W -2.750 -0.006 0.005", "W -1.805 1.267 -2.198", "W 1.799 -1.282 -2.198", "W 1.805 2.549 0.003", "W -1.807 1.268 2.211", "W 1.800 -1.283 2.211", "W -1.812 -2.565 0.003", "W -0.006 3.874 -2.227", "W -0.004 -0.008 -4.470", "W 3.657 1.283 -2.228", "W -0.006 3.873 2.239", "W 3.657 1.283 2.239", "W -0.004 -0.007 4.477", "W -3.664 -1.298 -2.227", "W 0.000 -3.888 -2.227", "W 3.656 -2.595 0.004", "W -3.663 -1.297 2.239", "W -0.001 -3.887 2.238"]}, "notes_on_the_results": {"doubts": ["The two farthest sites differ by 0.027 eV, or 4% of the largest energy near the fault, so the reference is that uncertain."]}, "run_times": ["r²SCAN relaxation of the perfect crystal, in the DFT code (1 atoms): 11 s on 8 vCPUs (AMD EPYC).", "r²SCAN single points of the perfect crystal, in the DFT code (10 atoms): 65 s on 8 vCPUs (AMD EPYC).", "r²SCAN relaxations and single points along a slip, in the DFT code (10 atoms): 634 s on 16 vCPUs (AMD EPYC).", "a search of a guest's sites and forms on the learned potential PET-MAD (120 atoms): 39 s on 16 vCPUs (Intel Xeon).", "r²SCAN runs of the wide cell without a guest, in the DFT code, 2 runs (120 atoms): 309 to 864 s each on 16 vCPUs (AMD EPYC, Intel Xeon).", "r²SCAN relaxation and single point of a guest at one site, in the DFT code, 5 runs (120 atoms): 1,223 to 2,852 s each on 16 vCPUs (AMD EPYC, Intel Xeon, Intel Xeon 6975P-C, Intel Xeon Platinum 8488C).", "PBEsol search for the perfect crystal's volume, in the DFT code (1 atoms): 5 s on 8 vCPUs (AMD EPYC).", "PBEsol single points on r²SCAN's structures, in the DFT code, 3 runs (120 atoms): 842 to 1,407 s each on 16 vCPUs (Intel Xeon, Intel Xeon 6975P-C, Intel Xeon Platinum 8375C).", "RPBE search for the perfect crystal's volume, in the DFT code (1 atoms): 5 s on 8 vCPUs (AMD EPYC).", "RPBE single points on r²SCAN's structures, in the DFT code, 3 runs (120 atoms): 708 to 1,178 s each on 16 vCPUs (AMD EPYC 9755, Intel Xeon 6975P-C, Intel Xeon Platinum 8488C)."]}